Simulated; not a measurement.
{"property": "segregation of a dopant, solute or vacancy to a planar fault", "host": "TiSi2", "host_structure": "C54", "fault": "stacking fault on (0 0 1), with a shift of 1/4[1 1 0]", "guest": "Ga on a site of Si", "series": ["Guests on sites of Si at the stacking fault on (0 0 1), with a shift of 1/4[1 1 0] in C54 TiSi2"], "definition": "A segregation energy is that of the cell with the guest at a site, less that with it at the reference, 11.8 Å from the fault's middle. A negative one means that the fault binds the guest.", "method": "r²SCAN, with plane waves and PAW, in a fixed periodic cell of 108 sites, in which the faults lie 26 Å apart and the guest 8.2 Å from its images. The learned potential PET-MAD, which knows no charge, relaxed 15 starts, with the guest or its neighbours pushed off each site. r²SCAN relaxed every atom, from each ideal site, keeping each start's symmetry. The plane waves faded out smoothly about a cutoff of 360 eV, with Gaussian smearing of 0.2 eV, and energies are taken to zero width. It was relaxed on 3×3×1 k-points, and its energy is on 9×9×2. The DFT code's search for lower electronic states ran on each final structure, on the coarser mesh, and included magnetic ones. PBEsol and RPBE repeated the main sites as single points on r²SCAN's structures, at 330 and 330 eV. The structures were scaled by 0.996 for PBEsol and 1.011 for RPBE, which brings the pure host to that functional's own volume. There is no spin–orbit coupling, and no vibration or temperature. Neighbours are listed out to 3.07 Å, or to 1.22 times the nearest one's distance if that is more.", "known_errors": "These segregation energies haven't been checked against measurements. Wider or longer cells, or denser k-meshes, moved the energies of ten substitutional solutes in nonmagnetic elemental metals by 0.005 eV (5%) on average, and at most by 0.02. Larger cells weren't tried in compounds. A search with three times the starts and no symmetry changed one of 13 cases drawn at random, none of them an interstitial, by over 0.01 eV. That was Ni in TiN, by 0.06, which can leave its site in several directions. A metal's expansion is an estimate, corrected by the finer mesh's stress and a guessed stiffness, and can differ by 0.05 Å from its relaxed structure's.", "segregation_energy_on_the_site_nearest_the_fault's_middle_eV": {"r2SCAN": 0.007, "PBEsol": 0.001, "RPBE": 0.001}, "agreement": "Every method is within 0.01 of zero.", "lowest_site_near_the_fault": {"height_ang": 5.35, "segregation_energy_eV": {"r2SCAN": -0.023, "PBEsol": -0.023, "RPBE": -0.024}}, "sites": [{"height_ang": 1.06, "segregation_energy_eV": {"r2SCAN": 0.007, "PBEsol": 0.001, "RPBE": 0.001}, "r2SCAN": {"without_the_guest": {"neighbours_ang": "1 Si at 2.511, 1 Si at 2.549, 1 Ti at 2.569, 1 Ti at 2.574, 1 Si at 2.658, 1 Ti at 2.710, 1 Ti at 2.740, 1 Si at 2.751, 1 Ti at 2.804, 1 Si at 2.846", "bader_charge_e": -0.62}, "neighbours_ang": "1 Si at 2.568, 1 Si at 2.579, 1 Ti at 2.608, 1 Ti at 2.615, 2 Si at 2.724, 1 Ti at 2.775, 1 Si at 2.789, 1 Ti at 2.790, 1 Ti at 2.805", "move_off_the_site_ang": 0.04, "bader_charge_e": -0.27, "segregation_on_the_coarser_mesh_eV": 0.01}}, {"height_ang": 3.21, "segregation_energy_eV": {"r2SCAN": 0.032, "PBEsol": 0.026, "RPBE": 0.028}, "r2SCAN": {"without_the_guest": {"neighbours_ang": "1 Si at 2.511, 1 Si at 2.539, 1 Ti at 2.551, 1 Ti at 2.558, 1 Si at 2.679, 1 Ti at 2.720, 1 Si at 2.749, 1 Ti at 2.759, 1 Ti at 2.775, 1 Si at 2.826", "bader_charge_e": -0.63}, "neighbours_ang": "1 Si at 2.563, 1 Si at 2.569, 1 Ti at 2.591, 1 Ti at 2.599, 1 Si at 2.722, 1 Si at 2.740, 1 Si at 2.772, 2 Ti at 2.783, 1 Ti at 2.800", "move_off_the_site_ang": 0.04, "bader_charge_e": -0.28, "segregation_on_the_coarser_mesh_eV": 0.033}}, {"height_ang": 5.35, "segregation_energy_eV": {"r2SCAN": -0.023, "PBEsol": -0.023, "RPBE": -0.024}, "r2SCAN": {"without_the_guest": {"neighbours_ang": "1 Si at 2.518, 1 Si at 2.539, 1 Ti at 2.554, 1 Ti at 2.562, 1 Si at 2.656, 1 Ti at 2.727, 1 Ti at 2.740, 1 Si at 2.786, 1 Ti at 2.786, 1 Si at 2.812", "bader_charge_e": -0.62}, "neighbours_ang": "1 Si at 2.564, 1 Si at 2.575, 1 Ti at 2.595, 1 Ti at 2.604, 1 Si at 2.708, 1 Si at 2.747, 1 Si at 2.762, 1 Ti at 2.778, 1 Ti at 2.788, 1 Ti at 2.800", "move_off_the_site_ang": 0.04, "bader_charge_e": -0.27, "segregation_on_the_coarser_mesh_eV": -0.022}}, {"height_ang": 9.62, "segregation_energy_eV": {"r2SCAN": -0.001}, "r2SCAN": {"without_the_guest": {"neighbours_ang": "2 Si at 2.521, 2 Ti at 2.546, 1 Si at 2.677, 2 Ti at 2.739, 1 Ti at 2.775, 2 Si at 2.787", "bader_charge_e": -0.62}, "neighbours_ang": "2 Si at 2.559, 2 Ti at 2.589, 1 Si at 2.726, 2 Si at 2.746, 2 Ti at 2.785, 1 Ti at 2.791", "move_off_the_site_ang": 0.04, "bader_charge_e": -0.28, "segregation_on_the_coarser_mesh_eV": 0.001}}, {"height_ang": 11.75, "role": "the reference", "stands_at_eV": 0.0, "r2SCAN": {"without_the_guest": {"neighbours_ang": "2 Si at 2.521, 2 Ti at 2.546, 1 Si at 2.675, 2 Ti at 2.738, 1 Ti at 2.777, 2 Si at 2.789", "bader_charge_e": -0.62}, "neighbours_ang": "2 Si at 2.559, 2 Ti at 2.588, 1 Si at 2.722, 2 Si at 2.748, 2 Ti at 2.784, 1 Ti at 2.792", "move_off_the_site_ang": 0.04, "bader_charge_e": -0.28}}], "relaxation_volume_at_the_reference_from_the_cell's_pressure_r2SCAN_ang3": 3.4, "clean_fault_r2SCAN": {"energy_mJ_per_m2": 186, "expansion_along_the_normal_ang": 0.08, "volume_for_each_site_ang3": 14.01}, "perfect_crystal_r2SCAN": {"space_group": "Fddd (70)", "unstrained_cell_to_which_the_indices_refer": {"a_ang": 8.228, "b_ang": 4.778, "c_ang": 8.523, "alpha": 90.0, "beta": 90.0, "gamma": 90.0}, "bulk_modulus_at_fixed_shape_and_sites_GPa": 151}, "structures_r2SCAN": {"about": "The atoms are those nearest the guest, in Å from it, with z along the fault's normal.", "cell_ang": [[7.115, 4.132, 0.0], [-7.157, 4.132, 0.0], [-1.179, -2.066, 25.653]], "at_a_height_of_1.06_ang": ["Ga 0.000 0.000 0.000", "Si -1.169 0.689 2.181", "Si 1.239 0.650 -2.166", "Ti 1.226 -0.699 2.194", "Ti -1.189 -0.706 -2.220", "Si -2.321 -1.423 -0.005", "Si 0.030 2.726 0.003", "Ti -2.400 1.392 0.034", "Si 2.401 -1.418 0.015", "Ti 2.417 1.393 0.026", "Ti 0.028 -2.805 0.027", "Si 1.181 -2.017 -2.139", "Si 1.160 2.057 2.143", "Si -1.184 -2.051 2.149", "Si -1.196 2.079 -2.135", "Si -3.532 0.633 -2.150", "Ti -3.555 -0.698 2.145", "Ti 1.189 3.441 -2.172", "Ti 3.590 -0.707 -2.170", "Si 1.260 -3.449 2.161", "Si 3.617 0.681 2.160", "Ti 0.005 1.368 -4.296", "Ti -1.170 -0.694 4.321", "Si 0.058 -1.393 -4.313", "Si 1.228 0.703 4.306", "Si 3.555 -2.064 2.164", "Si 3.554 2.106 -2.156"], "at_the_reference": ["Ga 0.000 0.000 0.000", "Si -0.033 1.380 2.154", "Si 1.185 -0.705 -2.157", "Ti -1.207 0.705 -2.178", "Ti 0.009 -1.396 2.181", "Si 2.353 1.368 0.001", "Si -0.016 -2.747 0.011", "Si -2.395 1.350 -0.010", "Ti 2.410 -1.394 -0.007", "Ti -0.017 2.785 0.002", "Ti -2.414 -1.402 -0.002", "Si -1.153 -2.033 -2.124", "Si -2.339 0.008 2.121", "Si 2.376 0.008 2.120", "Si 1.185 2.063 -2.124", "Ti 3.569 0.695 -2.128", "Si 2.363 -2.772 2.135", "Si -1.234 3.432 -2.138", "Si -3.592 -0.697 -2.139", "Si -2.393 -2.774 2.136", "Ti 1.185 0.684 4.271", "Ti 1.185 0.694 -4.275", "Si -1.204 -0.697 -4.274", "Si -1.209 -0.699 4.277", "Si 0.044 -4.116 2.137", "Si -3.554 2.080 -2.141"]}, "run_times": ["r²SCAN relaxation of the perfect crystal, in the DFT code (6 atoms): 77 s on 8 vCPUs (AMD EPYC).", "a search of a boundary's structures on the learned potential PET-MAD (36 atoms): 45 s on 16 vCPUs (AMD EPYC).", "r²SCAN relaxation of a fault, with single points of it and of the perfect crystal, in the DFT code (36 atoms): 435 s on 16 vCPUs (AMD EPYC).", "a search of a guest's sites and forms on the learned potential PET-MAD (108 atoms): 36 s on 16 vCPUs (AMD EPYC).", "r²SCAN runs of the wide cell without a guest, in the DFT code, 2 runs (108 atoms): 128 to 273 s each on 16 vCPUs (AMD EPYC).", "r²SCAN relaxation and single point of a guest at one site, in the DFT code, 5 runs (108 atoms): 375 to 1,084 s each on 16 vCPUs (AMD EPYC, Intel Xeon, Intel Xeon Platinum 8375C).", "PBEsol search for the perfect crystal's volume, in the DFT code (6 atoms): 32 s on 8 vCPUs (AMD EPYC).", "PBEsol single points on r²SCAN's structures, in the DFT code, 4 runs (108 atoms): 200 to 476 s each on 16 vCPUs (AMD EPYC, Intel Xeon).", "RPBE search for the perfect crystal's volume, in the DFT code (6 atoms): 28 s on 8 vCPUs (AMD EPYC).", "RPBE single points on r²SCAN's structures, in the DFT code, 4 runs (108 atoms): 247 to 822 s each on 16 vCPUs (AMD EPYC, Intel Xeon)."]}